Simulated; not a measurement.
{"material": "amorphous Ge₁₅Si₁₄Sb₉Se₃₇.₈S₂₄.₂", "family": "chalcogenide glasses", "design": {"Ge": 15, "As": 0, "Sb": 9, "Si": 14, "Ga": 0, "chalcogens": {"Se": 61, "S": 39}}, "nominal_atomic_percent": {"Ge": 15, "Si": 14, "Sb": 9, "Se": 37.82, "S": 24.18}, "method": "One small cell of this glass, which a learned potential quenched from the melt. r²SCAN-D3 in the DFT code relaxed the atoms without spin, in a cell whose volume the potential had set, and HSE06 was run on the result. A gap lies between a cell's highest filled and lowest empty levels at Γ. The gap without tail states leaves about four orbitals per hundred atoms out of each band. The formation energy is from the elements' crystals, with no correction. The quench is many orders of magnitude faster than any real melt's, and the glass has no hydrogen or pores, so a deposited film may be denser or lighter. This composition may crystallise or unmix when it is really melted. In tests r²SCAN-D3 lowered the potential's resting cells by 20 to 75 meV/atom, so the potential's structures are approximate.", "check_against_measurements": "None of these values has been checked against measurements.", "atoms_in_the_cell": {"Ge": 12, "S": 19, "Sb": 8, "Se": 30, "Si": 11}, "shows_crystalline_order": false, "formation_energy_ev_per_atom": -0.331, "r2scan_gap_ev": 1.331, "r2scan_gap_without_tail_states_ev": 2.09, "hse06_gap_ev": 1.721, "hse06_gap_without_tail_states_ev": 2.59, "relaxation": {"converged": true, "steps": 18, "energy_change_ev": -1.665, "largest_force_left_ev_per_angstrom": 0.045}, "structure_from_the_learned_potential": {"cubic_cell_side_angstrom": 13.394, "positions_angstrom": {"Ge": [[1.855, 7.894, 3.965], [11.776, 9.46, 5.767], [2.569, 4.479, 5.292], [1.788, 0.387, 10.016], [6.441, 6.23, 6.463], [11.456, 6.499, 12.145], [8.849, 5.297, 10.131], [2.527, 3.893, 11.744], [5.474, 0.421, 11.018], [9.61, 3.757, 0.044], [8.062, 2.695, 9.881], [10.168, 0.592, 10.857]], "S": [[6.618, 11.025, 8.255], [12.546, 11.264, 0.362], [9.423, 7.655, 11.563], [10.526, 6.101, 0.929], [2.591, 10.161, 4.34], [0.734, 4.071, 10.335], [2.224, 1.81, 1.931], [3.811, 12.405, 9.818], [4.19, 5.034, 1.909], [8.29, 12.052, 5.306], [3.669, 4.1, 8.375], [1.333, 4.564, 0.097], [2.355, 6.895, 9.324], [10.684, 4.336, 11.367], [10.212, 11.753, 11.079], [7.191, 4.986, 3.233], [4.393, 5.155, 11.581], [7.598, 8.024, 1.252], [4.884, 2.476, 4.306]], "Sb": [[0.311, 12.794, 4.823], [7.522, 10.067, 13.216], [4.388, 0.797, 2.539], [13.013, 2.395, 8.023], [8.209, 10.234, 3.621], [3.794, 9.69, 0.865], [9.122, 8.13, 7.496], [11.094, 2.384, 3.626]], "Se": [[6.718, 11.518, 1.84], [5.958, 1.876, 9.124], [8.374, 1.527, 12.094], [10.364, 5.991, 8.278], [11.867, 1.044, 5.816], [10.449, 4.582, 4.821], [0.931, 4.736, 3.417], [6.028, 2.138, 1.063], [6.168, 9.329, 4.97], [0.343, 4.772, 6.925], [5.258, 9.445, 12.148], [0.662, 11.669, 7.149], [3.438, 9.517, 7.878], [4.696, 12.7, 6.095], [7.19, 3.858, 6.674], [0.395, 11.012, 10.612], [2.73, 11.965, 0.134], [1.658, 8.556, 13.242], [3.18, 1.61, 11.782], [7.476, 4.947, 12.899], [6.104, 6.776, 8.932], [0.428, 8.131, 6.189], [10.927, 10.011, 7.894], [3.592, 6.704, 5.4], [10.086, 7.953, 5.054], [8.626, 1.688, 3.946], [9.744, 1.392, 8.697], [1.99, 1.425, 7.77], [12.315, 1.004, 11.783], [11.981, 11.007, 3.998]], "Si": [[4.54, 11.505, 8.028], [12.171, 12.102, 11.829], [4.177, 5.788, 9.561], [1.75, 4.965, 8.711], [5.597, 3.657, 2.71], [1.869, 9.965, 6.292], [8.724, 6.781, 13.374], [0.998, 10.673, 12.818], [6.521, 11.274, 6.125], [2.358, 3.928, 1.846], [8.307, 3.809, 4.677]]}}, "structure_relaxed_by_dft": {"cubic_cell_side_angstrom": 13.394, "positions_angstrom": {"Ge": [[0.859, 8.005, 3.897], [11.384, 9.651, 6.06], [2.225, 4.626, 4.903], [1.93, 0.358, 9.502], [5.712, 6.123, 6.587], [11.658, 6.587, 12.159], [9.173, 5.362, 10.167], [2.594, 3.627, 11.572], [5.665, 0.512, 10.716], [9.808, 3.524, 13.34], [8.454, 2.549, 9.587], [10.476, 0.441, 11.019]], "S": [[6.474, 10.761, 8.014], [12.814, 11.441, 0.943], [9.503, 7.664, 11.65], [10.764, 6.327, 1.0], [1.987, 10.212, 4.334], [0.923, 3.694, 10.027], [2.285, 1.749, 2.131], [3.913, 12.357, 9.679], [3.956, 5.044, 2.018], [8.081, 11.971, 5.071], [3.776, 4.361, 7.996], [1.291, 4.274, 13.262], [2.145, 6.798, 9.419], [10.946, 4.34, 11.41], [10.54, 11.653, 11.599], [7.043, 5.287, 3.321], [4.389, 4.955, 11.419], [7.565, 8.009, 1.154], [5.065, 2.659, 4.475]], "Sb": [[0.28, 12.445, 4.506], [7.377, 9.899, 12.941], [4.532, 0.931, 2.799], [13.363, 2.141, 7.511], [8.103, 10.097, 3.411], [4.13, 9.43, 1.209], [9.242, 8.028, 7.96], [11.003, 2.661, 3.331]], "Se": [[6.702, 11.431, 1.555], [6.264, 1.766, 8.803], [8.615, 1.526, 12.015], [10.989, 6.312, 8.653], [12.048, 1.22, 5.408], [10.555, 4.931, 4.424], [0.505, 4.727, 3.03], [6.031, 2.267, 1.175], [6.026, 9.171, 4.705], [0.266, 4.733, 6.784], [4.999, 9.288, 12.156], [0.38, 11.854, 7.033], [3.2, 9.453, 7.791], [4.525, 12.501, 5.911], [7.762, 4.753, 6.81], [0.77, 10.922, 11.317], [3.02, 11.764, 0.946], [1.701, 8.452, 0.659], [3.216, 1.368, 11.628], [7.731, 4.841, 13.038], [5.936, 7.016, 8.969], [13.348, 8.27, 6.467], [10.554, 10.32, 8.133], [2.804, 6.996, 4.959], [9.772, 8.058, 5.377], [8.594, 2.027, 4.14], [10.113, 0.781, 8.766], [2.423, 1.485, 7.254], [12.556, 0.977, 12.057], [11.591, 10.939, 4.087]], "Si": [[4.436, 11.381, 7.875], [12.486, 12.097, 12.322], [4.113, 5.869, 9.512], [1.764, 4.933, 8.511], [5.57, 3.827, 2.777], [1.513, 9.981, 6.386], [8.914, 6.728, 0.082], [1.237, 10.604, 0.153], [6.367, 11.1, 5.889], [2.176, 3.845, 1.764], [8.378, 4.221, 4.675]]}}, "run_times": ["a learned potential's quench at 0.5 K/ps in LAMMPS, 4 melts to a run, 4 runs (399 to 401 atoms): 5,338 to 6,087 s each on 4 vCPUs (AMD EPYC).", "a learned potential's quench of 6 small cells in LAMMPS (80 atoms): 190 s on 4 vCPUs (AMD EPYC).", "r²SCAN-D3 relaxation, 6 runs (78 to 83 atoms): 160 to 401 s each on 16 vCPUs (AMD EPYC, Intel Xeon).", "r²SCAN-D3 single point, 6 runs (78 to 83 atoms): 10 to 13 s each on 16 vCPUs (Intel Xeon).", "HSE06 single point, 6 runs (78 to 83 atoms): 28 to 39 s each on 16 vCPUs (Intel Xeon)."]}